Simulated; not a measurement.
{"series": "Thermal ALD on CoSi(100) with SiH2I2", "what_changes": "the metal's precursor", "about": "These values are gathered from the members' own records, and the series may have further members that aren't given here. A pair of members is compared in the methods that have both. The methods disagree on it if two put it in opposite orders, each by more than any stated margin, and it's otherwise too close to tell if one is within that margin. Signs are counted likewise. A percentage is null where the mean size is within the margin. Agreement between methods doesn't show that they're right.", "quantities": [{"quantity": "the lowest temperature at which the precursor by itself goes on depositing its metal, or a carbide, nitride, oxide or phosphide of it, in K", "methods_and_checks": ["Our own mean-field simulations of thermal ALD on one face of the film, every 25 °C from 50 to 650 °C, with rate constants from plane-wave DFT: rev-vdW-DF2's structures and vibrations, and each functional's single points. Doses are 10 Pa of the precursor for 2 s and 100 Pa of each co-reactant for 10 s. optB88-vdW is close kin to rev-vdW-DF2, and RPBE has no dispersion, which can give a molecule a false barrier to landing. The model has only the film's own surface and buries free carbon only where a quantity says so, so it can miss the decomposition that ends a real window. It assumes that by-products never return, so that an uphill cycle can run, that a dose of Si or B limits itself, and that just one layer of a compound film can react in a cycle, and mixes freely. It also assumes that H and a co-reactant's own species don't crowd the precursor's, though in DFT's layers they do. Many windows rest on that, so a note gives rev-vdW-DF2's value with shared crowding where it differs. Each cycle has its own list of steps, whose choice can change a carbon-bearing precursor's growth hundreds of times, and decide whether there is any. A full layer can jam, since a step's products need their whole size in it, which can give a false lack of growth. Growth can be very sensitive to those sizes: making one residue 7% smaller cut one cycle's a hundredfold, and giving fragments that differ only in H their own sizes, in place of one, moved some onsets by over 200 K, in several functionals alike. Growth counts as the film's where it's near its composition, the precursor doesn't go on depositing with its residues, and no one foreign solid stays favoured, with over one atom a nm² of its foreign elements on the face, through all the doses (in unlimited growth, the precursor's) of the last cycle, or of most of the last ones where they swing. One usually is after some dose, so a real film may be impure. Growth doesn't count as self-limited where a longer dose of the precursor, or of a co-reactant with Al or Zn, was found to raise the deposit steeply, to several layers. All four functionals put every checked deposition from a halide, a carbonyl or RuO4 too far uphill, by about half of its enthalpy's mean size, so a lack of growth, or etching, may be false even where they agree. This model missed our pass mark against published processes (70% of each outcome right, and temperatures within 50 K, better than guessing their median and 75% in order). So did an earlier version, whose cases guided its changes. It ran at its own doses, on flat faces, and is fitted to no case, but wasn't built blind to any. Growth counted, self-limited or not, at any temperature that the paper tried, unless one foreign solid stayed favoured. The figures are rev-vdW-DF2's. Its new cases are too few for a pass. Of 6 processes that grew the metal, it grew it in 3, but all of those are just old cases with one more dose. In 6 that grew an oxide or a nitride, it grew no metal, but nothing else either. For 7 precursors, its temperatures of decomposition were a mean 219 K from the published ones (42% of the absolute temperature; +162 K with its sign), or 120 K (23%; +40 K) if their carbon can become graphite, against 85 K for guessing their median. Many of the published ones are only upper bounds, and one is disputed. On the old cases, which are no test of the changes, it grew the metal in 19 of the 24 that did (RPBE in 4, and rev-vdW-DF2 in 2 if every adsorbate crowds every other), and wrongly in 3 of the 11 that didn't. It was off by 78 K (16%; +58 K) in 18 lowest reported temperatures of growth, against 47 K for guessing, and by 267 K (50%; +255 K) in 8 of decomposition, or 126 K (24%; +37 K) with graphite, against 86 K. Temperatures outside 50 to 650 °C count as those ends, and without graphite 9 of the 15 precursors didn't decompose below 650 °C. Most of the processes that grew the metal burn the ligands of Ru, Rh or Ir, and none confirms the model's growth from a chloride, or of a silicide or an aluminide. The model also missed our pass mark on published processes for Co, Cu, Ni, Pt, W and four nitrides, with no silicide or aluminide among them. They were listed beforehand, but the model was then changed after runs on closely related cycles, and a few weren't calculated. In rev-vdW-DF2 it grew the metal in 13 of 15 that did (7 if every adsorbate crowds every other, and 4 in RPBE), though two of those were only a Cu precursor's own decomposition. The count stayed at 13 until more of nitrogen's steps were added, which made it 14, but that came after these results had been seen, so the gain is no test. It grew the metal in just 2 of 12 more that had been set aside as poorer tests. It grew a conducting nitride in 2 of 10 that did, and only from 450 °C. Of 28 that gave an oxide, another nitride or nothing, it wrongly grew the conductor in 11 (4 with that crowding), and nothing in 14. With O₂ or O₃ as the only co-reactant, all 12 processes of Co, Cu, Ni and W really gave oxides, but it gave the metal in 7. It was off by a mean 122 K (23% of the absolute temperature; +89 K with its sign) in 11 lowest reported temperatures of growth, most of all on the nitrides, against 79 K for guessing their median. In 11 temperatures of decomposition, many only bounds and none on Cu or Ni, it was off by 264 K (51%; +264 K), or 135 K (26%; +84 K) with graphite, against 66 K. Those figures count as 650 °C the 2 that didn't grow below that, and the 7 that didn't decompose (1 with graphite)."], "members": [{"member": "Co(CH2CHCH2)(CO)3", "note": "Any metal from the precursor by itself grows at this compound face's rates, though it would soon cover the face, so such growth may be false. The precursor's carbon has no sink in the model's main runs, so any that stays shuts the face, and limits the growth by assumption. A lack of deposition by the precursor alone, or a window's upper end, is therefore no sign that it's stable. In the other limit, if its carbon can also become graphite with no barrier, which may be too easy, the precursor alone first goes on depositing at 200 °C in rev-vdW-DF2. Only bare C atoms and chains become graphite, so any other fragments can jam the face, and delay that by over 100 K.", "rev-vdW-DF2": 548.0, "optB88-vdW": 473.0, "RPBE": 548.0}, {"member": "Co(CO)3(NO)", "note": "Any metal from the precursor by itself grows at this compound face's rates, though it would soon cover the face, so such growth may be false. The precursor's carbon has no sink in the model's main runs, so any that stays shuts the face, and limits the growth by assumption. A lack of deposition by the precursor alone, or a window's upper end, is therefore no sign that it's stable. In the other limit, if its carbon can also become graphite with no barrier, which may be too easy, the precursor alone first goes on depositing at 200 °C in rev-vdW-DF2. Only bare C atoms and chains become graphite, so any other fragments can jam the face, and delay that by over 100 K. Near or below the simulated amounts of N* and O*, DFT's layers rebuild the face or react, so their saturation is unsure, and a real face may go on reacting.", "rev-vdW-DF2": 473.0, "RPBE": 598.0}, {"member": "Co(Me-amd)2", "note": "Perhaps lower in rev-vdW-DF2, optB88-vdW and RPBE. With shared crowding, 348 K. Any metal from the precursor by itself grows at this compound face's rates, though it would soon cover the face, so such growth may be false. As the precursor lands, a ligand already lets go of much of its hold on the metal, so its binding includes that, and its first barriers aren't those of the whole molecule. Whether a search finds such a form is partly chance, and can make similar precursors' binding differ by over 2 eV. The precursor's carbon has no sink in the model's main runs, so any that stays shuts the face, and limits the growth by assumption. A lack of deposition by the precursor alone, or a window's upper end, is therefore no sign that it's stable. In the other limit, if its carbon can also become graphite with no barrier, which may be too easy, the precursor alone first goes on depositing at 50 °C in rev-vdW-DF2. Only bare C atoms and chains become graphite, so any other fragments can jam the face, and delay that by over 100 K. Each functional takes free Co(Me-amd)2 at its own lowest spin, with 1 unpaired electron in rev-vdW-DF2, but 3 in r²SCAN+rVV10. On the face they all began from rev-vdW-DF2's spin, so one that favours another may bind it too weakly, by up to several tenths of an eV.", "rev-vdW-DF2": 323.0, "optB88-vdW": 323.0, "RPBE": 323.0}, {"member": "Co(acac)2", "note": "No temperature can be given in r²SCAN+rVV10, optB88-vdW and RPBE. With shared crowding, 648 K. Any metal from the precursor by itself grows at this compound face's rates, though it would soon cover the face, so such growth may be false. The precursor's carbon has no sink in the model's main runs, so any that stays shuts the face, and limits the growth by assumption. A lack of deposition by the precursor alone, or a window's upper end, is therefore no sign that it's stable. In the other limit, if its carbon can also become graphite with no barrier, which may be too easy, the precursor alone still stops up to 650 °C in rev-vdW-DF2. Other residues, or fragments that don't reach bare C, can still shut the face, so that is no sign of stability either. Each functional takes free Co(acac)2 at its own lowest spin, with 1 unpaired electron in rev-vdW-DF2, but 3 in r²SCAN+rVV10. On the face they all began from rev-vdW-DF2's spin, so one that favours another may bind it too weakly, by up to several tenths of an eV.", "rev-vdW-DF2": 773.0}, {"member": "Co(acac)3", "note": "No temperature can be given in rev-vdW-DF2, r²SCAN+rVV10, optB88-vdW and RPBE. The precursor's carbon has no sink in the model's main runs, so any that stays shuts the face, and limits the growth by assumption. A lack of deposition by the precursor alone, or a window's upper end, is therefore no sign that it's stable. In the other limit, if its carbon can also become graphite with no barrier, which may be too easy, the precursor alone first goes on depositing at 325 °C in rev-vdW-DF2. Only bare C atoms and chains become graphite, so any other fragments can jam the face, and delay that by over 100 K."}, {"member": "Co(iPr-amd)2", "note": "No temperature can be given in r²SCAN+rVV10 and RPBE. Any metal from the precursor by itself grows at this compound face's rates, though it would soon cover the face, so such growth may be false. As the precursor lands, a ligand already lets go of much of its hold on the metal, so its binding includes that, and its first barriers aren't those of the whole molecule. Whether a search finds such a form is partly chance, and can make similar precursors' binding differ by over 2 eV. The precursor's carbon has no sink in the model's main runs, so any that stays shuts the face, and limits the growth by assumption. A lack of deposition by the precursor alone, or a window's upper end, is therefore no sign that it's stable. In the other limit, if its carbon can also become graphite with no barrier, which may be too easy, the precursor alone first goes on depositing at 100 °C in rev-vdW-DF2. Only bare C atoms and chains become graphite, so any other fragments can jam the face, and delay that by over 100 K. Each functional takes free Co(iPr-amd)2 at its own lowest spin, with 1 unpaired electron in rev-vdW-DF2, but 3 in r²SCAN+rVV10 and 3 in RPBE. On the face they all began from rev-vdW-DF2's spin, so one that favours another may bind it too weakly, by up to several tenths of an eV.", "rev-vdW-DF2": 373.0, "optB88-vdW": 598.0}, {"member": "Co(iPr-dad)2", "note": "No temperature can be given in rev-vdW-DF2, r²SCAN+rVV10, optB88-vdW and RPBE. With shared crowding, 898 K. At 525 to 550 and 650 °C in optB88-vdW the deposit rises in step with the precursor's dose, though the precursor alone deposits almost nothing. That run has only the shared steps, and may crowd the precursor's own O, N or Si differently, so either result may be false. The precursor's carbon has no sink in the model's main runs, so any that stays shuts the face, and limits the growth by assumption. A lack of deposition by the precursor alone, or a window's upper end, is therefore no sign that it's stable. In the other limit, if its carbon can also become graphite with no barrier, which may be too easy, the precursor alone first goes on depositing at 275 °C in rev-vdW-DF2. Only bare C atoms and chains become graphite, so any other fragments can jam the face, and delay that by over 100 K."}, {"member": "Co(tmeda)Cl2", "note": "No temperature can be given in r²SCAN+rVV10 and RPBE. Any metal from the precursor by itself grows at this compound face's rates, though it would soon cover the face, so such growth may be false. As the precursor lands, a ligand already lets go of much of its hold on the metal, so its binding includes that, and its first barriers aren't those of the whole molecule. Whether a search finds such a form is partly chance, and can make similar precursors' binding differ by over 2 eV. The precursor's carbon has no sink in the model's main runs, so any that stays shuts the face, and limits the growth by assumption. A lack of deposition by the precursor alone, or a window's upper end, is therefore no sign that it's stable. In the other limit, if its carbon can also become graphite with no barrier, which may be too easy, the precursor alone first goes on depositing at 525 °C in rev-vdW-DF2. Only bare C atoms and chains become graphite, so any other fragments can jam the face, and delay that by over 100 K.", "rev-vdW-DF2": 798.0, "optB88-vdW": 823.0}, {"member": "Co2(CO)8", "note": "Perhaps lower in RPBE. Any metal from the precursor by itself grows at this compound face's rates, though it would soon cover the face, so such growth may be false. The precursor's carbon has no sink in the model's main runs, so any that stays shuts the face, and limits the growth by assumption. A lack of deposition by the precursor alone, or a window's upper end, is therefore no sign that it's stable. In the other limit, if its carbon can also become graphite with no barrier, which may be too easy, the precursor alone first goes on depositing at 125 °C in rev-vdW-DF2. Only bare C atoms and chains become graphite, so any other fragments can jam the face, and delay that by over 100 K.", "rev-vdW-DF2": 398.0, "optB88-vdW": 398.0, "RPBE": 323.0}, {"member": "CoCl2", "note": "None up to 923 K in r²SCAN+rVV10 and RPBE. For this halide the functionals may err downhill. rev-vdW-DF2's enthalpy of 1/2 [CoCl2]2(g) → Co(s) + Cl2(g) at 25 °C is 0.99 eV, 40% under ωB97M-V's 1.66 (which uses the metal's measured sublimation), and optB88-vdW's is near it. So their growth, above all by the precursor alone, may be false or begin too cold. Any metal from the precursor by itself grows at this compound face's rates, though it would soon cover the face, so such growth may be false. In rev-vdW-DF2 CoCl2's dose is over 10,000 times its vapour pressure at 50 to 225 °C, so it would probably just condense there. The model doesn't let it, so any growth there may be false.", "optB88-vdW": 648.0}, {"member": "CoCp(CO)2", "note": "No temperature can be given in r²SCAN+rVV10 and RPBE. With shared crowding, 748 K. Any metal from the precursor by itself grows at this compound face's rates, though it would soon cover the face, so such growth may be false. The precursor's carbon has no sink in the model's main runs, so any that stays shuts the face, and limits the growth by assumption. A lack of deposition by the precursor alone, or a window's upper end, is therefore no sign that it's stable. In the other limit, if its carbon can also become graphite with no barrier, which may be too easy, the precursor alone first goes on depositing at 425 °C in rev-vdW-DF2. Only bare C atoms and chains become graphite, so any other fragments can jam the face, and delay that by over 100 K.", "rev-vdW-DF2": 848.0, "optB88-vdW": 748.0}, {"member": "CoCp2", "note": "No temperature can be given in rev-vdW-DF2, r²SCAN+rVV10 and RPBE. With shared crowding, 723 K. Any metal from the precursor by itself grows at this compound face's rates, though it would soon cover the face, so such growth may be false. The precursor's carbon has no sink in the model's main runs, so any that stays shuts the face, and limits the growth by assumption. A lack of deposition by the precursor alone, or a window's upper end, is therefore no sign that it's stable. In the other limit, if its carbon can also become graphite with no barrier, which may be too easy, the precursor alone first goes on depositing at 400 °C in rev-vdW-DF2. Only bare C atoms and chains become graphite, so any other fragments can jam the face, and delay that by over 100 K.", "optB88-vdW": 798.0}, {"member": "CoH(PF3)4", "note": "None up to 923 K in RPBE. With shared crowding, 873 K. Any metal from the precursor by itself grows at this compound face's rates, though it would soon cover the face, so such growth may be false.", "rev-vdW-DF2": 823.0, "optB88-vdW": 748.0}]}, {"quantity": "the lowest temperature at which one dose of the precursor by itself leaves a C atom a nm² in broken ligands, in K", "methods_and_checks": ["Our own mean-field simulations of thermal ALD on one face of the film, every 25 °C from 50 to 650 °C, with rate constants from plane-wave DFT: rev-vdW-DF2's structures and vibrations, and each functional's single points. Doses are 10 Pa of the precursor for 2 s and 100 Pa of each co-reactant for 10 s. optB88-vdW is close kin to rev-vdW-DF2, and RPBE has no dispersion, which can give a molecule a false barrier to landing. The model has only the film's own surface and buries free carbon only where a quantity says so, so it can miss the decomposition that ends a real window. It assumes that by-products never return, so that an uphill cycle can run, that a dose of Si or B limits itself, and that just one layer of a compound film can react in a cycle, and mixes freely. It also assumes that H and a co-reactant's own species don't crowd the precursor's, though in DFT's layers they do. Many windows rest on that, so a note gives rev-vdW-DF2's value with shared crowding where it differs. Each cycle has its own list of steps, whose choice can change a carbon-bearing precursor's growth hundreds of times, and decide whether there is any. A full layer can jam, since a step's products need their whole size in it, which can give a false lack of growth. Growth can be very sensitive to those sizes: making one residue 7% smaller cut one cycle's a hundredfold, and giving fragments that differ only in H their own sizes, in place of one, moved some onsets by over 200 K, in several functionals alike. Growth counts as the film's where it's near its composition, the precursor doesn't go on depositing with its residues, and no one foreign solid stays favoured, with over one atom a nm² of its foreign elements on the face, through all the doses (in unlimited growth, the precursor's) of the last cycle, or of most of the last ones where they swing. One usually is after some dose, so a real film may be impure. Growth doesn't count as self-limited where a longer dose of the precursor, or of a co-reactant with Al or Zn, was found to raise the deposit steeply, to several layers. All four functionals put every checked deposition from a halide, a carbonyl or RuO4 too far uphill, by about half of its enthalpy's mean size, so a lack of growth, or etching, may be false even where they agree. This model missed our pass mark against published processes (70% of each outcome right, and temperatures within 50 K, better than guessing their median and 75% in order). So did an earlier version, whose cases guided its changes. It ran at its own doses, on flat faces, and is fitted to no case, but wasn't built blind to any. Growth counted, self-limited or not, at any temperature that the paper tried, unless one foreign solid stayed favoured. The figures are rev-vdW-DF2's. Its new cases are too few for a pass. Of 6 processes that grew the metal, it grew it in 3, but all of those are just old cases with one more dose. In 6 that grew an oxide or a nitride, it grew no metal, but nothing else either. For 7 precursors, its temperatures of decomposition were a mean 219 K from the published ones (42% of the absolute temperature; +162 K with its sign), or 120 K (23%; +40 K) if their carbon can become graphite, against 85 K for guessing their median. Many of the published ones are only upper bounds, and one is disputed. On the old cases, which are no test of the changes, it grew the metal in 19 of the 24 that did (RPBE in 4, and rev-vdW-DF2 in 2 if every adsorbate crowds every other), and wrongly in 3 of the 11 that didn't. It was off by 78 K (16%; +58 K) in 18 lowest reported temperatures of growth, against 47 K for guessing, and by 267 K (50%; +255 K) in 8 of decomposition, or 126 K (24%; +37 K) with graphite, against 86 K. Temperatures outside 50 to 650 °C count as those ends, and without graphite 9 of the 15 precursors didn't decompose below 650 °C. Most of the processes that grew the metal burn the ligands of Ru, Rh or Ir, and none confirms the model's growth from a chloride, or of a silicide or an aluminide. The model also missed our pass mark on published processes for Co, Cu, Ni, Pt, W and four nitrides, with no silicide or aluminide among them. They were listed beforehand, but the model was then changed after runs on closely related cycles, and a few weren't calculated. In rev-vdW-DF2 it grew the metal in 13 of 15 that did (7 if every adsorbate crowds every other, and 4 in RPBE), though two of those were only a Cu precursor's own decomposition. The count stayed at 13 until more of nitrogen's steps were added, which made it 14, but that came after these results had been seen, so the gain is no test. It grew the metal in just 2 of 12 more that had been set aside as poorer tests. It grew a conducting nitride in 2 of 10 that did, and only from 450 °C. Of 28 that gave an oxide, another nitride or nothing, it wrongly grew the conductor in 11 (4 with that crowding), and nothing in 14. With O₂ or O₃ as the only co-reactant, all 12 processes of Co, Cu, Ni and W really gave oxides, but it gave the metal in 7. It was off by a mean 122 K (23% of the absolute temperature; +89 K with its sign) in 11 lowest reported temperatures of growth, most of all on the nitrides, against 79 K for guessing their median. In 11 temperatures of decomposition, many only bounds and none on Cu or Ni, it was off by 264 K (51%; +264 K), or 135 K (26%; +84 K) with graphite, against 66 K. Those figures count as 650 °C the 2 that didn't grow below that, and the 7 that didn't decompose (1 with graphite)."], "members": [{"member": "Co(CH2CHCH2)(CO)3", "note": "Any metal from the precursor by itself grows at this compound face's rates, though it would soon cover the face, so such growth may be false. The precursor's carbon has no sink in the model's main runs, so any that stays shuts the face, and limits the growth by assumption. A lack of deposition by the precursor alone, or a window's upper end, is therefore no sign that it's stable. In the other limit, if its carbon can also become graphite with no barrier, which may be too easy, the precursor alone first goes on depositing at 200 °C in rev-vdW-DF2. Only bare C atoms and chains become graphite, so any other fragments can jam the face, and delay that by over 100 K.", "rev-vdW-DF2": 398.0, "r²SCAN+rVV10": 423.0, "optB88-vdW": 398.0, "RPBE": 398.0}, {"member": "Co(CO)3(NO)", "note": "None up to 923 K in rev-vdW-DF2, r²SCAN+rVV10, optB88-vdW and RPBE. Any metal from the precursor by itself grows at this compound face's rates, though it would soon cover the face, so such growth may be false. The precursor's carbon has no sink in the model's main runs, so any that stays shuts the face, and limits the growth by assumption. A lack of deposition by the precursor alone, or a window's upper end, is therefore no sign that it's stable. In the other limit, if its carbon can also become graphite with no barrier, which may be too easy, the precursor alone first goes on depositing at 200 °C in rev-vdW-DF2. Only bare C atoms and chains become graphite, so any other fragments can jam the face, and delay that by over 100 K. Near or below the simulated amounts of N* and O*, DFT's layers rebuild the face or react, so their saturation is unsure, and a real face may go on reacting."}, {"member": "Co(Me-amd)2", "note": "Perhaps lower in rev-vdW-DF2, r²SCAN+rVV10 and optB88-vdW. Any metal from the precursor by itself grows at this compound face's rates, though it would soon cover the face, so such growth may be false. As the precursor lands, a ligand already lets go of much of its hold on the metal, so its binding includes that, and its first barriers aren't those of the whole molecule. Whether a search finds such a form is partly chance, and can make similar precursors' binding differ by over 2 eV. The precursor's carbon has no sink in the model's main runs, so any that stays shuts the face, and limits the growth by assumption. A lack of deposition by the precursor alone, or a window's upper end, is therefore no sign that it's stable. In the other limit, if its carbon can also become graphite with no barrier, which may be too easy, the precursor alone first goes on depositing at 50 °C in rev-vdW-DF2. Only bare C atoms and chains become graphite, so any other fragments can jam the face, and delay that by over 100 K. Each functional takes free Co(Me-amd)2 at its own lowest spin, with 1 unpaired electron in rev-vdW-DF2, but 3 in r²SCAN+rVV10. On the face they all began from rev-vdW-DF2's spin, so one that favours another may bind it too weakly, by up to several tenths of an eV.", "rev-vdW-DF2": 323.0, "r²SCAN+rVV10": 323.0, "optB88-vdW": 323.0, "RPBE": 348.0}, {"member": "Co(acac)2", "note": "None up to 923 K in RPBE. Perhaps lower in rev-vdW-DF2, r²SCAN+rVV10 and optB88-vdW. Any metal from the precursor by itself grows at this compound face's rates, though it would soon cover the face, so such growth may be false. The precursor's carbon has no sink in the model's main runs, so any that stays shuts the face, and limits the growth by assumption. A lack of deposition by the precursor alone, or a window's upper end, is therefore no sign that it's stable. In the other limit, if its carbon can also become graphite with no barrier, which may be too easy, the precursor alone still stops up to 650 °C in rev-vdW-DF2. Other residues, or fragments that don't reach bare C, can still shut the face, so that is no sign of stability either. Each functional takes free Co(acac)2 at its own lowest spin, with 1 unpaired electron in rev-vdW-DF2, but 3 in r²SCAN+rVV10. On the face they all began from rev-vdW-DF2's spin, so one that favours another may bind it too weakly, by up to several tenths of an eV.", "rev-vdW-DF2": 323.0, "r²SCAN+rVV10": 323.0, "optB88-vdW": 323.0}, {"member": "Co(acac)3", "note": "None up to 923 K in RPBE. Perhaps lower in rev-vdW-DF2, r²SCAN+rVV10 and optB88-vdW. The precursor's carbon has no sink in the model's main runs, so any that stays shuts the face, and limits the growth by assumption. A lack of deposition by the precursor alone, or a window's upper end, is therefore no sign that it's stable. In the other limit, if its carbon can also become graphite with no barrier, which may be too easy, the precursor alone first goes on depositing at 325 °C in rev-vdW-DF2. Only bare C atoms and chains become graphite, so any other fragments can jam the face, and delay that by over 100 K.", "rev-vdW-DF2": 323.0, "r²SCAN+rVV10": 323.0, "optB88-vdW": 323.0}, {"member": "Co(iPr-amd)2", "note": "None up to 923 K in RPBE. Perhaps lower in rev-vdW-DF2, r²SCAN+rVV10 and optB88-vdW. Any metal from the precursor by itself grows at this compound face's rates, though it would soon cover the face, so such growth may be false. As the precursor lands, a ligand already lets go of much of its hold on the metal, so its binding includes that, and its first barriers aren't those of the whole molecule. Whether a search finds such a form is partly chance, and can make similar precursors' binding differ by over 2 eV. The precursor's carbon has no sink in the model's main runs, so any that stays shuts the face, and limits the growth by assumption. A lack of deposition by the precursor alone, or a window's upper end, is therefore no sign that it's stable. In the other limit, if its carbon can also become graphite with no barrier, which may be too easy, the precursor alone first goes on depositing at 100 °C in rev-vdW-DF2. Only bare C atoms and chains become graphite, so any other fragments can jam the face, and delay that by over 100 K. Each functional takes free Co(iPr-amd)2 at its own lowest spin, with 1 unpaired electron in rev-vdW-DF2, but 3 in r²SCAN+rVV10 and 3 in RPBE. On the face they all began from rev-vdW-DF2's spin, so one that favours another may bind it too weakly, by up to several tenths of an eV.", "rev-vdW-DF2": 323.0, "r²SCAN+rVV10": 323.0, "optB88-vdW": 323.0}, {"member": "Co(iPr-dad)2", "note": "None up to 923 K in RPBE. Perhaps lower in rev-vdW-DF2, r²SCAN+rVV10 and optB88-vdW. At 525 to 550 and 650 °C in optB88-vdW the deposit rises in step with the precursor's dose, though the precursor alone deposits almost nothing. That run has only the shared steps, and may crowd the precursor's own O, N or Si differently, so either result may be false. The precursor's carbon has no sink in the model's main runs, so any that stays shuts the face, and limits the growth by assumption. A lack of deposition by the precursor alone, or a window's upper end, is therefore no sign that it's stable. In the other limit, if its carbon can also become graphite with no barrier, which may be too easy, the precursor alone first goes on depositing at 275 °C in rev-vdW-DF2. Only bare C atoms and chains become graphite, so any other fragments can jam the face, and delay that by over 100 K.", "rev-vdW-DF2": 323.0, "r²SCAN+rVV10": 323.0, "optB88-vdW": 323.0}, {"member": "Co(tmeda)Cl2", "note": "None up to 923 K in RPBE. Any metal from the precursor by itself grows at this compound face's rates, though it would soon cover the face, so such growth may be false. As the precursor lands, a ligand already lets go of much of its hold on the metal, so its binding includes that, and its first barriers aren't those of the whole molecule. Whether a search finds such a form is partly chance, and can make similar precursors' binding differ by over 2 eV. The precursor's carbon has no sink in the model's main runs, so any that stays shuts the face, and limits the growth by assumption. A lack of deposition by the precursor alone, or a window's upper end, is therefore no sign that it's stable. In the other limit, if its carbon can also become graphite with no barrier, which may be too easy, the precursor alone first goes on depositing at 525 °C in rev-vdW-DF2. Only bare C atoms and chains become graphite, so any other fragments can jam the face, and delay that by over 100 K.", "rev-vdW-DF2": 423.0, "optB88-vdW": 473.0}, {"member": "Co2(CO)8", "note": "None up to 923 K in rev-vdW-DF2, r²SCAN+rVV10, optB88-vdW and RPBE. Any metal from the precursor by itself grows at this compound face's rates, though it would soon cover the face, so such growth may be false. The precursor's carbon has no sink in the model's main runs, so any that stays shuts the face, and limits the growth by assumption. A lack of deposition by the precursor alone, or a window's upper end, is therefore no sign that it's stable. In the other limit, if its carbon can also become graphite with no barrier, which may be too easy, the precursor alone first goes on depositing at 125 °C in rev-vdW-DF2. Only bare C atoms and chains become graphite, so any other fragments can jam the face, and delay that by over 100 K."}, {"member": "CoCp(CO)2", "note": "Perhaps lower in rev-vdW-DF2, r²SCAN+rVV10, optB88-vdW and RPBE. Any metal from the precursor by itself grows at this compound face's rates, though it would soon cover the face, so such growth may be false. The precursor's carbon has no sink in the model's main runs, so any that stays shuts the face, and limits the growth by assumption. A lack of deposition by the precursor alone, or a window's upper end, is therefore no sign that it's stable. In the other limit, if its carbon can also become graphite with no barrier, which may be too easy, the precursor alone first goes on depositing at 425 °C in rev-vdW-DF2. Only bare C atoms and chains become graphite, so any other fragments can jam the face, and delay that by over 100 K.", "rev-vdW-DF2": 323.0, "r²SCAN+rVV10": 323.0, "optB88-vdW": 323.0, "RPBE": 323.0}, {"member": "CoCp2", "note": "Perhaps lower in rev-vdW-DF2, r²SCAN+rVV10 and optB88-vdW. Any metal from the precursor by itself grows at this compound face's rates, though it would soon cover the face, so such growth may be false. The precursor's carbon has no sink in the model's main runs, so any that stays shuts the face, and limits the growth by assumption. A lack of deposition by the precursor alone, or a window's upper end, is therefore no sign that it's stable. In the other limit, if its carbon can also become graphite with no barrier, which may be too easy, the precursor alone first goes on depositing at 400 °C in rev-vdW-DF2. Only bare C atoms and chains become graphite, so any other fragments can jam the face, and delay that by over 100 K.", "rev-vdW-DF2": 323.0, "r²SCAN+rVV10": 323.0, "optB88-vdW": 323.0, "RPBE": 848.0}]}, {"quantity": "the lowest temperature at which the precursor by itself goes on depositing if its carbon can also become graphite with no barrier, in K", "methods_and_checks": ["Our own mean-field simulations of thermal ALD on one face of the film, every 25 °C from 50 to 650 °C, with rate constants from plane-wave DFT: rev-vdW-DF2's structures and vibrations, and each functional's single points. Doses are 10 Pa of the precursor for 2 s and 100 Pa of each co-reactant for 10 s. optB88-vdW is close kin to rev-vdW-DF2, and RPBE has no dispersion, which can give a molecule a false barrier to landing. The model has only the film's own surface and buries free carbon only where a quantity says so, so it can miss the decomposition that ends a real window. It assumes that by-products never return, so that an uphill cycle can run, that a dose of Si or B limits itself, and that just one layer of a compound film can react in a cycle, and mixes freely. It also assumes that H and a co-reactant's own species don't crowd the precursor's, though in DFT's layers they do. Many windows rest on that, so a note gives rev-vdW-DF2's value with shared crowding where it differs. Each cycle has its own list of steps, whose choice can change a carbon-bearing precursor's growth hundreds of times, and decide whether there is any. A full layer can jam, since a step's products need their whole size in it, which can give a false lack of growth. Growth can be very sensitive to those sizes: making one residue 7% smaller cut one cycle's a hundredfold, and giving fragments that differ only in H their own sizes, in place of one, moved some onsets by over 200 K, in several functionals alike. Growth counts as the film's where it's near its composition, the precursor doesn't go on depositing with its residues, and no one foreign solid stays favoured, with over one atom a nm² of its foreign elements on the face, through all the doses (in unlimited growth, the precursor's) of the last cycle, or of most of the last ones where they swing. One usually is after some dose, so a real film may be impure. Growth doesn't count as self-limited where a longer dose of the precursor, or of a co-reactant with Al or Zn, was found to raise the deposit steeply, to several layers. All four functionals put every checked deposition from a halide, a carbonyl or RuO4 too far uphill, by about half of its enthalpy's mean size, so a lack of growth, or etching, may be false even where they agree. This model missed our pass mark against published processes (70% of each outcome right, and temperatures within 50 K, better than guessing their median and 75% in order). So did an earlier version, whose cases guided its changes. It ran at its own doses, on flat faces, and is fitted to no case, but wasn't built blind to any. Growth counted, self-limited or not, at any temperature that the paper tried, unless one foreign solid stayed favoured. The figures are rev-vdW-DF2's. Its new cases are too few for a pass. Of 6 processes that grew the metal, it grew it in 3, but all of those are just old cases with one more dose. In 6 that grew an oxide or a nitride, it grew no metal, but nothing else either. For 7 precursors, its temperatures of decomposition were a mean 219 K from the published ones (42% of the absolute temperature; +162 K with its sign), or 120 K (23%; +40 K) if their carbon can become graphite, against 85 K for guessing their median. Many of the published ones are only upper bounds, and one is disputed. On the old cases, which are no test of the changes, it grew the metal in 19 of the 24 that did (RPBE in 4, and rev-vdW-DF2 in 2 if every adsorbate crowds every other), and wrongly in 3 of the 11 that didn't. It was off by 78 K (16%; +58 K) in 18 lowest reported temperatures of growth, against 47 K for guessing, and by 267 K (50%; +255 K) in 8 of decomposition, or 126 K (24%; +37 K) with graphite, against 86 K. Temperatures outside 50 to 650 °C count as those ends, and without graphite 9 of the 15 precursors didn't decompose below 650 °C. Most of the processes that grew the metal burn the ligands of Ru, Rh or Ir, and none confirms the model's growth from a chloride, or of a silicide or an aluminide. The model also missed our pass mark on published processes for Co, Cu, Ni, Pt, W and four nitrides, with no silicide or aluminide among them. They were listed beforehand, but the model was then changed after runs on closely related cycles, and a few weren't calculated. In rev-vdW-DF2 it grew the metal in 13 of 15 that did (7 if every adsorbate crowds every other, and 4 in RPBE), though two of those were only a Cu precursor's own decomposition. The count stayed at 13 until more of nitrogen's steps were added, which made it 14, but that came after these results had been seen, so the gain is no test. It grew the metal in just 2 of 12 more that had been set aside as poorer tests. It grew a conducting nitride in 2 of 10 that did, and only from 450 °C. Of 28 that gave an oxide, another nitride or nothing, it wrongly grew the conductor in 11 (4 with that crowding), and nothing in 14. With O₂ or O₃ as the only co-reactant, all 12 processes of Co, Cu, Ni and W really gave oxides, but it gave the metal in 7. It was off by a mean 122 K (23% of the absolute temperature; +89 K with its sign) in 11 lowest reported temperatures of growth, most of all on the nitrides, against 79 K for guessing their median. In 11 temperatures of decomposition, many only bounds and none on Cu or Ni, it was off by 264 K (51%; +264 K), or 135 K (26%; +84 K) with graphite, against 66 K. Those figures count as 650 °C the 2 that didn't grow below that, and the 7 that didn't decompose (1 with graphite)."], "members": [{"member": "Co(CH2CHCH2)(CO)3", "note": "Any metal from the precursor by itself grows at this compound face's rates, though it would soon cover the face, so such growth may be false. The precursor's carbon has no sink in the model's main runs, so any that stays shuts the face, and limits the growth by assumption. A lack of deposition by the precursor alone, or a window's upper end, is therefore no sign that it's stable. In the other limit, if its carbon can also become graphite with no barrier, which may be too easy, the precursor alone first goes on depositing at 200 °C in rev-vdW-DF2. Only bare C atoms and chains become graphite, so any other fragments can jam the face, and delay that by over 100 K.", "rev-vdW-DF2": 473.0, "optB88-vdW": 473.0, "RPBE": 523.0}, {"member": "Co(CO)3(NO)", "note": "Any metal from the precursor by itself grows at this compound face's rates, though it would soon cover the face, so such growth may be false. The precursor's carbon has no sink in the model's main runs, so any that stays shuts the face, and limits the growth by assumption. A lack of deposition by the precursor alone, or a window's upper end, is therefore no sign that it's stable. In the other limit, if its carbon can also become graphite with no barrier, which may be too easy, the precursor alone first goes on depositing at 200 °C in rev-vdW-DF2. Only bare C atoms and chains become graphite, so any other fragments can jam the face, and delay that by over 100 K. Near or below the simulated amounts of N* and O*, DFT's layers rebuild the face or react, so their saturation is unsure, and a real face may go on reacting.", "rev-vdW-DF2": 473.0, "r²SCAN+rVV10": 473.0, "RPBE": 598.0}, {"member": "Co(Me-amd)2", "note": "Perhaps lower in rev-vdW-DF2, optB88-vdW and RPBE. With shared crowding, 348 K. Any metal from the precursor by itself grows at this compound face's rates, though it would soon cover the face, so such growth may be false. As the precursor lands, a ligand already lets go of much of its hold on the metal, so its binding includes that, and its first barriers aren't those of the whole molecule. Whether a search finds such a form is partly chance, and can make similar precursors' binding differ by over 2 eV. The precursor's carbon has no sink in the model's main runs, so any that stays shuts the face, and limits the growth by assumption. A lack of deposition by the precursor alone, or a window's upper end, is therefore no sign that it's stable. In the other limit, if its carbon can also become graphite with no barrier, which may be too easy, the precursor alone first goes on depositing at 50 °C in rev-vdW-DF2. Only bare C atoms and chains become graphite, so any other fragments can jam the face, and delay that by over 100 K. Each functional takes free Co(Me-amd)2 at its own lowest spin, with 1 unpaired electron in rev-vdW-DF2, but 3 in r²SCAN+rVV10. On the face they all began from rev-vdW-DF2's spin, so one that favours another may bind it too weakly, by up to several tenths of an eV.", "rev-vdW-DF2": 323.0, "r²SCAN+rVV10": 423.0, "optB88-vdW": 323.0, "RPBE": 323.0}, {"member": "Co(acac)2", "note": "No temperature can be given in rev-vdW-DF2, r²SCAN+rVV10, optB88-vdW and RPBE. With shared crowding, 598 K. Any metal from the precursor by itself grows at this compound face's rates, though it would soon cover the face, so such growth may be false. The precursor's carbon has no sink in the model's main runs, so any that stays shuts the face, and limits the growth by assumption. A lack of deposition by the precursor alone, or a window's upper end, is therefore no sign that it's stable. In the other limit, if its carbon can also become graphite with no barrier, which may be too easy, the precursor alone still stops up to 650 °C in rev-vdW-DF2. Other residues, or fragments that don't reach bare C, can still shut the face, so that is no sign of stability either. Each functional takes free Co(acac)2 at its own lowest spin, with 1 unpaired electron in rev-vdW-DF2, but 3 in r²SCAN+rVV10. On the face they all began from rev-vdW-DF2's spin, so one that favours another may bind it too weakly, by up to several tenths of an eV."}, {"member": "Co(acac)3", "note": "No temperature can be given in RPBE. The precursor's carbon has no sink in the model's main runs, so any that stays shuts the face, and limits the growth by assumption. A lack of deposition by the precursor alone, or a window's upper end, is therefore no sign that it's stable. In the other limit, if its carbon can also become graphite with no barrier, which may be too easy, the precursor alone first goes on depositing at 325 °C in rev-vdW-DF2. Only bare C atoms and chains become graphite, so any other fragments can jam the face, and delay that by over 100 K.", "rev-vdW-DF2": 598.0, "r²SCAN+rVV10": 923.0, "optB88-vdW": 923.0}, {"member": "Co(iPr-amd)2", "note": "No temperature can be given in RPBE. Any metal from the precursor by itself grows at this compound face's rates, though it would soon cover the face, so such growth may be false. As the precursor lands, a ligand already lets go of much of its hold on the metal, so its binding includes that, and its first barriers aren't those of the whole molecule. Whether a search finds such a form is partly chance, and can make similar precursors' binding differ by over 2 eV. The precursor's carbon has no sink in the model's main runs, so any that stays shuts the face, and limits the growth by assumption. A lack of deposition by the precursor alone, or a window's upper end, is therefore no sign that it's stable. In the other limit, if its carbon can also become graphite with no barrier, which may be too easy, the precursor alone first goes on depositing at 100 °C in rev-vdW-DF2. Only bare C atoms and chains become graphite, so any other fragments can jam the face, and delay that by over 100 K. Each functional takes free Co(iPr-amd)2 at its own lowest spin, with 1 unpaired electron in rev-vdW-DF2, but 3 in r²SCAN+rVV10 and 3 in RPBE. On the face they all began from rev-vdW-DF2's spin, so one that favours another may bind it too weakly, by up to several tenths of an eV.", "rev-vdW-DF2": 373.0, "optB88-vdW": 598.0}, {"member": "Co(iPr-dad)2", "note": "No temperature can be given in RPBE. At 525 to 550 and 650 °C in optB88-vdW the deposit rises in step with the precursor's dose, though the precursor alone deposits almost nothing. That run has only the shared steps, and may crowd the precursor's own O, N or Si differently, so either result may be false. The precursor's carbon has no sink in the model's main runs, so any that stays shuts the face, and limits the growth by assumption. A lack of deposition by the precursor alone, or a window's upper end, is therefore no sign that it's stable. In the other limit, if its carbon can also become graphite with no barrier, which may be too easy, the precursor alone first goes on depositing at 275 °C in rev-vdW-DF2. Only bare C atoms and chains become graphite, so any other fragments can jam the face, and delay that by over 100 K.", "rev-vdW-DF2": 548.0, "r²SCAN+rVV10": 573.0, "optB88-vdW": 573.0}, {"member": "Co(tmeda)Cl2", "note": "Any metal from the precursor by itself grows at this compound face's rates, though it would soon cover the face, so such growth may be false. As the precursor lands, a ligand already lets go of much of its hold on the metal, so its binding includes that, and its first barriers aren't those of the whole molecule. Whether a search finds such a form is partly chance, and can make similar precursors' binding differ by over 2 eV. The precursor's carbon has no sink in the model's main runs, so any that stays shuts the face, and limits the growth by assumption. A lack of deposition by the precursor alone, or a window's upper end, is therefore no sign that it's stable. In the other limit, if its carbon can also become graphite with no barrier, which may be too easy, the precursor alone first goes on depositing at 525 °C in rev-vdW-DF2. Only bare C atoms and chains become graphite, so any other fragments can jam the face, and delay that by over 100 K.", "rev-vdW-DF2": 798.0, "r²SCAN+rVV10": 773.0, "optB88-vdW": 823.0, "RPBE": 873.0}, {"member": "Co2(CO)8", "note": "Perhaps lower in RPBE. Any metal from the precursor by itself grows at this compound face's rates, though it would soon cover the face, so such growth may be false. The precursor's carbon has no sink in the model's main runs, so any that stays shuts the face, and limits the growth by assumption. A lack of deposition by the precursor alone, or a window's upper end, is therefore no sign that it's stable. In the other limit, if its carbon can also become graphite with no barrier, which may be too easy, the precursor alone first goes on depositing at 125 °C in rev-vdW-DF2. Only bare C atoms and chains become graphite, so any other fragments can jam the face, and delay that by over 100 K.", "rev-vdW-DF2": 398.0, "r²SCAN+rVV10": 398.0, "optB88-vdW": 398.0, "RPBE": 323.0}, {"member": "CoCp(CO)2", "note": "Any metal from the precursor by itself grows at this compound face's rates, though it would soon cover the face, so such growth may be false. The precursor's carbon has no sink in the model's main runs, so any that stays shuts the face, and limits the growth by assumption. A lack of deposition by the precursor alone, or a window's upper end, is therefore no sign that it's stable. In the other limit, if its carbon can also become graphite with no barrier, which may be too easy, the precursor alone first goes on depositing at 425 °C in rev-vdW-DF2. Only bare C atoms and chains become graphite, so any other fragments can jam the face, and delay that by over 100 K.", "rev-vdW-DF2": 698.0, "r²SCAN+rVV10": 723.0, "optB88-vdW": 673.0, "RPBE": 598.0}, {"member": "CoCp2", "note": "With shared crowding, 648 K. Any metal from the precursor by itself grows at this compound face's rates, though it would soon cover the face, so such growth may be false. The precursor's carbon has no sink in the model's main runs, so any that stays shuts the face, and limits the growth by assumption. A lack of deposition by the precursor alone, or a window's upper end, is therefore no sign that it's stable. In the other limit, if its carbon can also become graphite with no barrier, which may be too easy, the precursor alone first goes on depositing at 400 °C in rev-vdW-DF2. Only bare C atoms and chains become graphite, so any other fragments can jam the face, and delay that by over 100 K.", "rev-vdW-DF2": 673.0, "r²SCAN+rVV10": 723.0, "optB88-vdW": 648.0, "RPBE": 923.0}]}, {"quantity": "the width of the film's window of self-limited growth up to 400 °C, in K (25 for each temperature in it)", "methods_and_checks": ["Our own mean-field simulations of thermal ALD on one face of the film, every 25 °C from 50 to 650 °C, with rate constants from plane-wave DFT: rev-vdW-DF2's structures and vibrations, and each functional's single points. Doses are 10 Pa of the precursor for 2 s and 100 Pa of each co-reactant for 10 s. optB88-vdW is close kin to rev-vdW-DF2, and RPBE has no dispersion, which can give a molecule a false barrier to landing. The model has only the film's own surface and buries free carbon only where a quantity says so, so it can miss the decomposition that ends a real window. It assumes that by-products never return, so that an uphill cycle can run, that a dose of Si or B limits itself, and that just one layer of a compound film can react in a cycle, and mixes freely. It also assumes that H and a co-reactant's own species don't crowd the precursor's, though in DFT's layers they do. Many windows rest on that, so a note gives rev-vdW-DF2's value with shared crowding where it differs. Each cycle has its own list of steps, whose choice can change a carbon-bearing precursor's growth hundreds of times, and decide whether there is any. A full layer can jam, since a step's products need their whole size in it, which can give a false lack of growth. Growth can be very sensitive to those sizes: making one residue 7% smaller cut one cycle's a hundredfold, and giving fragments that differ only in H their own sizes, in place of one, moved some onsets by over 200 K, in several functionals alike. Growth counts as the film's where it's near its composition, the precursor doesn't go on depositing with its residues, and no one foreign solid stays favoured, with over one atom a nm² of its foreign elements on the face, through all the doses (in unlimited growth, the precursor's) of the last cycle, or of most of the last ones where they swing. One usually is after some dose, so a real film may be impure. Growth doesn't count as self-limited where a longer dose of the precursor, or of a co-reactant with Al or Zn, was found to raise the deposit steeply, to several layers. All four functionals put every checked deposition from a halide, a carbonyl or RuO4 too far uphill, by about half of its enthalpy's mean size, so a lack of growth, or etching, may be false even where they agree. This model missed our pass mark against published processes (70% of each outcome right, and temperatures within 50 K, better than guessing their median and 75% in order). So did an earlier version, whose cases guided its changes. It ran at its own doses, on flat faces, and is fitted to no case, but wasn't built blind to any. Growth counted, self-limited or not, at any temperature that the paper tried, unless one foreign solid stayed favoured. The figures are rev-vdW-DF2's. Its new cases are too few for a pass. Of 6 processes that grew the metal, it grew it in 3, but all of those are just old cases with one more dose. In 6 that grew an oxide or a nitride, it grew no metal, but nothing else either. For 7 precursors, its temperatures of decomposition were a mean 219 K from the published ones (42% of the absolute temperature; +162 K with its sign), or 120 K (23%; +40 K) if their carbon can become graphite, against 85 K for guessing their median. Many of the published ones are only upper bounds, and one is disputed. On the old cases, which are no test of the changes, it grew the metal in 19 of the 24 that did (RPBE in 4, and rev-vdW-DF2 in 2 if every adsorbate crowds every other), and wrongly in 3 of the 11 that didn't. It was off by 78 K (16%; +58 K) in 18 lowest reported temperatures of growth, against 47 K for guessing, and by 267 K (50%; +255 K) in 8 of decomposition, or 126 K (24%; +37 K) with graphite, against 86 K. Temperatures outside 50 to 650 °C count as those ends, and without graphite 9 of the 15 precursors didn't decompose below 650 °C. Most of the processes that grew the metal burn the ligands of Ru, Rh or Ir, and none confirms the model's growth from a chloride, or of a silicide or an aluminide. The model also missed our pass mark on published processes for Co, Cu, Ni, Pt, W and four nitrides, with no silicide or aluminide among them. They were listed beforehand, but the model was then changed after runs on closely related cycles, and a few weren't calculated. In rev-vdW-DF2 it grew the metal in 13 of 15 that did (7 if every adsorbate crowds every other, and 4 in RPBE), though two of those were only a Cu precursor's own decomposition. The count stayed at 13 until more of nitrogen's steps were added, which made it 14, but that came after these results had been seen, so the gain is no test. It grew the metal in just 2 of 12 more that had been set aside as poorer tests. It grew a conducting nitride in 2 of 10 that did, and only from 450 °C. Of 28 that gave an oxide, another nitride or nothing, it wrongly grew the conductor in 11 (4 with that crowding), and nothing in 14. With O₂ or O₃ as the only co-reactant, all 12 processes of Co, Cu, Ni and W really gave oxides, but it gave the metal in 7. It was off by a mean 122 K (23% of the absolute temperature; +89 K with its sign) in 11 lowest reported temperatures of growth, most of all on the nitrides, against 79 K for guessing their median. In 11 temperatures of decomposition, many only bounds and none on Cu or Ni, it was off by 264 K (51%; +264 K), or 135 K (26%; +84 K) with graphite, against 66 K. Those figures count as 650 °C the 2 that didn't grow below that, and the 7 that didn't decompose (1 with graphite)."], "members": [{"member": "Co(CH2CHCH2)(CO)3", "note": "Any metal from the precursor by itself grows at this compound face's rates, though it would soon cover the face, so such growth may be false. The precursor's carbon has no sink in the model's main runs, so any that stays shuts the face, and limits the growth by assumption. A lack of deposition by the precursor alone, or a window's upper end, is therefore no sign that it's stable. In the other limit, if its carbon can also become graphite with no barrier, which may be too easy, the precursor alone first goes on depositing at 200 °C in rev-vdW-DF2. Only bare C atoms and chains become graphite, so any other fragments can jam the face, and delay that by over 100 K. Growth counts as self-limited at 375 to 650 °C in RPBE, though it's unlimited at a lower temperature. Only thresholds tell the two apart, so it may still rise in step with the dose.", "rev-vdW-DF2": 0.0, "r²SCAN+rVV10": 0.0, "optB88-vdW": 0.0, "RPBE": 0.0}, {"member": "Co(CO)3(NO)", "note": "Any metal from the precursor by itself grows at this compound face's rates, though it would soon cover the face, so such growth may be false. The precursor's carbon has no sink in the model's main runs, so any that stays shuts the face, and limits the growth by assumption. A lack of deposition by the precursor alone, or a window's upper end, is therefore no sign that it's stable. In the other limit, if its carbon can also become graphite with no barrier, which may be too easy, the precursor alone first goes on depositing at 200 °C in rev-vdW-DF2. Only bare C atoms and chains become graphite, so any other fragments can jam the face, and delay that by over 100 K. Growth counts as self-limited at 225 °C in rev-vdW-DF2; 375 to 450 °C in optB88-vdW, but may not be saturated, since at up to 100 K less the deposit rises steeply with a longer dose. In rev-vdW-DF2 at 200 to 400 °C a dose converts or removes nearly all of the main solid in the one layer within reach, so with a deeper reach it might go on. Near or below the simulated amounts of N* and O*, DFT's layers rebuild the face or react, so their saturation is unsure, and a real face may go on reacting.", "rev-vdW-DF2": 0.0, "r²SCAN+rVV10": 0.0, "optB88-vdW": 0.0, "RPBE": 0.0}, {"member": "Co(Me-amd)2", "note": "Any metal from the precursor by itself grows at this compound face's rates, though it would soon cover the face, so such growth may be false. As the precursor lands, a ligand already lets go of much of its hold on the metal, so its binding includes that, and its first barriers aren't those of the whole molecule. Whether a search finds such a form is partly chance, and can make similar precursors' binding differ by over 2 eV. The precursor's carbon has no sink in the model's main runs, so any that stays shuts the face, and limits the growth by assumption. A lack of deposition by the precursor alone, or a window's upper end, is therefore no sign that it's stable. In the other limit, if its carbon can also become graphite with no barrier, which may be too easy, the precursor alone first goes on depositing at 50 °C in rev-vdW-DF2. Only bare C atoms and chains become graphite, so any other fragments can jam the face, and delay that by over 100 K. Each functional takes free Co(Me-amd)2 at its own lowest spin, with 1 unpaired electron in rev-vdW-DF2, but 3 in r²SCAN+rVV10. On the face they all began from rev-vdW-DF2's spin, so one that favours another may bind it too weakly, by up to several tenths of an eV. In rev-vdW-DF2 at 125 to 200 °C a dose converts or removes nearly all of the main solid in the one layer within reach, so with a deeper reach it might go on.", "rev-vdW-DF2": 0.0, "r²SCAN+rVV10": 0.0, "optB88-vdW": 0.0, "RPBE": 0.0}, {"member": "Co(acac)2", "note": "Any metal from the precursor by itself grows at this compound face's rates, though it would soon cover the face, so such growth may be false. The precursor's carbon has no sink in the model's main runs, so any that stays shuts the face, and limits the growth by assumption. A lack of deposition by the precursor alone, or a window's upper end, is therefore no sign that it's stable. In the other limit, if its carbon can also become graphite with no barrier, which may be too easy, the precursor alone still stops up to 650 °C in rev-vdW-DF2. Other residues, or fragments that don't reach bare C, can still shut the face, so that is no sign of stability either. Each functional takes free Co(acac)2 at its own lowest spin, with 1 unpaired electron in rev-vdW-DF2, but 3 in r²SCAN+rVV10. On the face they all began from rev-vdW-DF2's spin, so one that favours another may bind it too weakly, by up to several tenths of an eV.", "rev-vdW-DF2": 0.0, "r²SCAN+rVV10": 0.0, "optB88-vdW": 0.0, "RPBE": 0.0}, {"member": "Co(acac)3", "note": "The precursor's carbon has no sink in the model's main runs, so any that stays shuts the face, and limits the growth by assumption. A lack of deposition by the precursor alone, or a window's upper end, is therefore no sign that it's stable. In the other limit, if its carbon can also become graphite with no barrier, which may be too easy, the precursor alone first goes on depositing at 325 °C in rev-vdW-DF2. Only bare C atoms and chains become graphite, so any other fragments can jam the face, and delay that by over 100 K. ", "rev-vdW-DF2": 0.0, "r²SCAN+rVV10": 0.0, "optB88-vdW": 0.0, "RPBE": 0.0}, {"member": "Co(iPr-amd)2", "note": "Any metal from the precursor by itself grows at this compound face's rates, though it would soon cover the face, so such growth may be false. As the precursor lands, a ligand already lets go of much of its hold on the metal, so its binding includes that, and its first barriers aren't those of the whole molecule. Whether a search finds such a form is partly chance, and can make similar precursors' binding differ by over 2 eV. The precursor's carbon has no sink in the model's main runs, so any that stays shuts the face, and limits the growth by assumption. A lack of deposition by the precursor alone, or a window's upper end, is therefore no sign that it's stable. In the other limit, if its carbon can also become graphite with no barrier, which may be too easy, the precursor alone first goes on depositing at 100 °C in rev-vdW-DF2. Only bare C atoms and chains become graphite, so any other fragments can jam the face, and delay that by over 100 K. Each functional takes free Co(iPr-amd)2 at its own lowest spin, with 1 unpaired electron in rev-vdW-DF2, but 3 in r²SCAN+rVV10 and 3 in RPBE. On the face they all began from rev-vdW-DF2's spin, so one that favours another may bind it too weakly, by up to several tenths of an eV. Growth counts as self-limited at 475 to 650 °C in r²SCAN+rVV10, though it's unlimited at a lower temperature. Only thresholds tell the two apart, so it may still rise in step with the dose. ", "rev-vdW-DF2": 0.0, "r²SCAN+rVV10": 0.0, "optB88-vdW": 0.0, "RPBE": 0.0}, {"member": "Co(iPr-dad)2", "note": "At 525 to 550 and 650 °C in optB88-vdW the deposit rises in step with the precursor's dose, though the precursor alone deposits almost nothing. That run has only the shared steps, and may crowd the precursor's own O, N or Si differently, so either result may be false. The precursor's carbon has no sink in the model's main runs, so any that stays shuts the face, and limits the growth by assumption. A lack of deposition by the precursor alone, or a window's upper end, is therefore no sign that it's stable. In the other limit, if its carbon can also become graphite with no barrier, which may be too easy, the precursor alone first goes on depositing at 275 °C in rev-vdW-DF2. Only bare C atoms and chains become graphite, so any other fragments can jam the face, and delay that by over 100 K. Growth counts as self-limited at 575 to 625 °C in optB88-vdW, but may not be saturated, since at up to 100 K less the deposit rises steeply with a longer dose.", "rev-vdW-DF2": 0.0, "r²SCAN+rVV10": 0.0, "optB88-vdW": 0.0, "RPBE": 0.0}, {"member": "Co(tmeda)Cl2", "note": "Any metal from the precursor by itself grows at this compound face's rates, though it would soon cover the face, so such growth may be false. As the precursor lands, a ligand already lets go of much of its hold on the metal, so its binding includes that, and its first barriers aren't those of the whole molecule. Whether a search finds such a form is partly chance, and can make similar precursors' binding differ by over 2 eV. The precursor's carbon has no sink in the model's main runs, so any that stays shuts the face, and limits the growth by assumption. A lack of deposition by the precursor alone, or a window's upper end, is therefore no sign that it's stable. In the other limit, if its carbon can also become graphite with no barrier, which may be too easy, the precursor alone first goes on depositing at 525 °C in rev-vdW-DF2. Only bare C atoms and chains become graphite, so any other fragments can jam the face, and delay that by over 100 K. At 125 °C in optB88-vdW the cycles don't settle, but swing, and their mean is given. Such swings need the model's uniform layer, and may not be real. Whether the film grows up to 400 °C in rev-vdW-DF2 is reversed if a metal atom can join or leave the film with one halogen, as at a kink. In rev-vdW-DF2 at 250 to 400 °C a dose converts or removes nearly all of the main solid in the one layer within reach, so with a deeper reach it might go on.", "rev-vdW-DF2": 0.0, "r²SCAN+rVV10": 0.0, "optB88-vdW": 0.0, "RPBE": 0.0}, {"member": "Co2(CO)8", "note": "At 650 °C in RPBE the deposit's ratio of Si to Co is over an eighth off 1, so some or all of it is another silicide or the metal, though it counts as CoSi. Any metal from the precursor by itself grows at this compound face's rates, though it would soon cover the face, so such growth may be false. The precursor's carbon has no sink in the model's main runs, so any that stays shuts the face, and limits the growth by assumption. A lack of deposition by the precursor alone, or a window's upper end, is therefore no sign that it's stable. In the other limit, if its carbon can also become graphite with no barrier, which may be too easy, the precursor alone first goes on depositing at 125 °C in rev-vdW-DF2. Only bare C atoms and chains become graphite, so any other fragments can jam the face, and delay that by over 100 K. ", "rev-vdW-DF2": 0.0, "r²SCAN+rVV10": 0.0, "optB88-vdW": 0.0, "RPBE": 0.0}, {"member": "CoCl2", "note": "For this halide the functionals may err downhill. rev-vdW-DF2's enthalpy of 1/2 [CoCl2]2(g) → Co(s) + Cl2(g) at 25 °C is 0.99 eV, 40% under ωB97M-V's 1.66 (which uses the metal's measured sublimation), and optB88-vdW's is near it. So their growth, above all by the precursor alone, may be false or begin too cold. Any metal from the precursor by itself grows at this compound face's rates, though it would soon cover the face, so such growth may be false. In rev-vdW-DF2 CoCl2's dose is over 10,000 times its vapour pressure at 50 to 225 °C, so it would probably just condense there. The model doesn't let it, so any growth there may be false. At 150 °C in rev-vdW-DF2; 100 °C in optB88-vdW the cycles don't settle, but swing, and their mean is given. Such swings need the model's uniform layer, and may not be real. Whether the film grows up to 400 °C in rev-vdW-DF2 is reversed if a metal atom can join or leave the film with one halogen, as at a kink. In rev-vdW-DF2 at 225 to 400 °C a dose converts or removes nearly all of the main solid in the one layer within reach, so with a deeper reach it might go on.", "rev-vdW-DF2": 0.0, "r²SCAN+rVV10": 0.0, "optB88-vdW": 0.0, "RPBE": 0.0}, {"member": "CoCp(CO)2", "note": "Any metal from the precursor by itself grows at this compound face's rates, though it would soon cover the face, so such growth may be false. The precursor's carbon has no sink in the model's main runs, so any that stays shuts the face, and limits the growth by assumption. A lack of deposition by the precursor alone, or a window's upper end, is therefore no sign that it's stable. In the other limit, if its carbon can also become graphite with no barrier, which may be too easy, the precursor alone first goes on depositing at 425 °C in rev-vdW-DF2. Only bare C atoms and chains become graphite, so any other fragments can jam the face, and delay that by over 100 K. ", "rev-vdW-DF2": 0.0, "r²SCAN+rVV10": 0.0, "optB88-vdW": 0.0, "RPBE": 0.0}, {"member": "CoCp2", "note": "Any metal from the precursor by itself grows at this compound face's rates, though it would soon cover the face, so such growth may be false. The precursor's carbon has no sink in the model's main runs, so any that stays shuts the face, and limits the growth by assumption. A lack of deposition by the precursor alone, or a window's upper end, is therefore no sign that it's stable. In the other limit, if its carbon can also become graphite with no barrier, which may be too easy, the precursor alone first goes on depositing at 400 °C in rev-vdW-DF2. Only bare C atoms and chains become graphite, so any other fragments can jam the face, and delay that by over 100 K. ", "rev-vdW-DF2": 0.0, "r²SCAN+rVV10": 0.0, "optB88-vdW": 0.0, "RPBE": 0.0}, {"member": "CoH(PF3)4", "note": "Any metal from the precursor by itself grows at this compound face's rates, though it would soon cover the face, so such growth may be false. ", "rev-vdW-DF2": 0.0, "r²SCAN+rVV10": 0.0, "optB88-vdW": 0.0, "RPBE": 0.0}], "agreement": {"margin": 25.0, "all methods but RPBE": {"on_each_member's_sign": {"agree": 0, "disagree": 0, "too_close_to_tell": 13}, "on_each_pair's_order": {"agree": 0, "disagree": 0, "too_close_to_tell": 78}}, "all methods": {"on_each_member's_sign": {"agree": 0, "disagree": 0, "too_close_to_tell": 13}, "on_each_pair's_order": {"agree": 0, "disagree": 0, "too_close_to_tell": 78}}, "r²SCAN+rVV10 against rev-vdW-DF2": {"on_each_member's_sign": {"agree": 0, "disagree": 0, "too_close_to_tell": 13}, "on_each_pair's_order": {"agree": 0, "disagree": 0, "too_close_to_tell": 78}, "mean_difference": 0.0, "mean_absolute_difference_as_percent_of_the_mean_size": null, "mean_absolute_difference_in_changes_between_members_as_percent_of_their_mean_size": null}, "optB88-vdW against rev-vdW-DF2": {"on_each_member's_sign": {"agree": 0, "disagree": 0, "too_close_to_tell": 13}, "on_each_pair's_order": {"agree": 0, "disagree": 0, "too_close_to_tell": 78}, "mean_difference": 0.0, "mean_absolute_difference_as_percent_of_the_mean_size": null, "mean_absolute_difference_in_changes_between_members_as_percent_of_their_mean_size": null}, "RPBE against rev-vdW-DF2": {"on_each_member's_sign": {"agree": 0, "disagree": 0, "too_close_to_tell": 13}, "on_each_pair's_order": {"agree": 0, "disagree": 0, "too_close_to_tell": 78}, "mean_difference": 0.0, "mean_absolute_difference_as_percent_of_the_mean_size": null, "mean_absolute_difference_in_changes_between_members_as_percent_of_their_mean_size": null}}}]}